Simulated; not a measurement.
{"formula": "Ba3SrRhO6", "space_group": "R-3c", "property": "phonon spectrum", "method": {"name": "harmonic phonons by finite displacements in r²SCAN", "program": "The DFT code for the forces and phonopy 4.13 for the interpolation, with our own scripts for the force constants and sums", "known_error": "In our tests on crystals that r²SCAN makes magnetic metals, the highest optical frequency at Γ, without any longitudinal shift, was typically 4% from the measured one and at worst 19% (12 crystals), but it gave a stable ferromagnet (hcp Co) a large imaginary mode in two programs."}, "notes": ["The force constants are from frozen waves at 6 distinct wavevectors, on a superlattice that is at least 14 Å across.", "Its magnetic state has less symmetry than its space group, as has any distortion that comes with it, which can split modes, and where it makes two kinds of one named point, the softer is listed.", "The electrons are smeared by 0.15 eV, which weakens any anomaly that comes from the Fermi surface.", "The sums over the modes are given whether or not the crystal survives to each temperature, and leave out anharmonicity, thermal expansion, the electrons' part and the spins' part.", "The k-points can move a metal's low modes far: in our tests a denser mesh raised one by half in one metal, and made a large imaginary one real in another.", "The spectrum is that of this magnetic state, and weak moments that the real metal lacks could hide an instability.", "An instability that the Fermi surface causes between the calculated wavevectors could be missed, as could a weak one to a uniform strain.", "The Debye temperature is that of a Debye spectrum with the same mean frequency, and can lie far from the usual one, which rests on the sound waves.", "The dispersion's lines are in the reciprocal axes of the conventional cell, and run from Γ up to the wave that doubles the primitive cell. A point with * is interpolated, which is least sure for the lowest branches, and can make a real mode imaginary. The moments make some equivalent directions unlike. Each line is only one of those, and its indices don't say which.", "Wavevectors q are in the reciprocal axes of the conventional cell.", "The remaining notes are on the crystal's structure and ground state.", "r²SCAN can choose the wrong magnetic order, or give one to a crystal that really has none."], "caution": "Some of these results are doubtful; see the notes after them.", "values": {"has_imaginary_modes": false, "highest_frequency_cm-1": 531, "optical_frequencies_at_gamma_cm-1": [81, 81, 84, 85, 85, 86, 87, 89, 93, 108, 114, 118, 118, 120, 121, 121, 143, 144, 146, 149, 152, 153, 159, 160, 181, 182, 183, 202, 224, 242, 247, 249, 270, 274, 274, 310, 310, 317, 328, 329, 329, 343, 356, 359, 363, 368, 377, 380, 389, 394, 396, 401, 413, 417, 430, 434, 435, 442, 444, 465, 467, 467, 531], "frequencies_at_zone_boundary_cm-1": {"q = (1/2, 0, 1/2)": [55, 56, 60, 61, 85, 86, 90, 91, 94, 94, 98, 99, 103, 104, 108, 109, 120, 120, 130, 130, 141, 144, 150, 150, 156, 157, 160, 167, 187, 188, 217, 219, 251, 254, 258, 261, 268, 270, 318, 319, 320, 323, 333, 339, 340, 345, 358, 367, 372, 377, 378, 383, 388, 391, 406, 414, 418, 420, 437, 440, 442, 447, 453, 456, 514, 519], "q = (0, 1/2, 1)": [67, 72, 72, 74, 76, 79, 81, 82, 88, 91, 96, 103, 107, 108, 111, 115, 116, 119, 127, 131, 139, 146, 149, 150, 153, 159, 175, 178, 183, 187, 193, 226, 234, 246, 256, 266, 275, 283, 313, 323, 329, 330, 334, 338, 341, 341, 352, 356, 371, 373, 378, 390, 397, 400, 406, 408, 417, 418, 423, 438, 441, 448, 471, 471, 501, 527], "q = (0, 0, 3/2)": [80, 80, 82, 82, 82, 82, 88, 88, 90, 90, 98, 98, 100, 100, 107, 107, 120, 120, 138, 138, 141, 141, 146, 146, 157, 157, 164, 164, 175, 175, 220, 220, 245, 245, 256, 256, 277, 277, 323, 323, 327, 327, 332, 332, 343, 343, 352, 352, 372, 372, 377, 377, 386, 386, 403, 403, 416, 416, 433, 433, 474, 474, 486, 486, 495, 495]}, "dispersion_cm-1": {"(ζ, 0, 0)": {"ζ = 0": [0, 0, 0, 81, 81, 84, 85, 85, 86, 87, 89, 93, 108, 114, 118, 118, 120, 121, 121, 143, 144, 146, 149, 152, 153, 159, 160, 181, 182, 183, 202, 224, 242, 247, 249, 270, 274, 274, 310, 310, 317, 328, 329, 329, 343, 357, 359, 363, 368, 377, 380, 389, 394, 396, 401, 413, 417, 430, 434, 435, 442, 444, 465, 467, 467, 531], "ζ = 3/4*": [67, 67, 71, 71, 81, 83, 84, 90, 92, 92, 96, 98, 101, 109, 109, 113, 114, 120, 124, 143, 143, 144, 147, 149, 152, 161, 174, 177, 180, 186, 194, 227, 237, 245, 254, 269, 276, 277, 314, 322, 322, 330, 334, 339, 342, 342, 353, 358, 370, 373, 387, 388, 395, 398, 404, 408, 415, 418, 435, 436, 439, 448, 470, 484, 498, 519], "ζ = 3/2": [67, 69, 73, 75, 77, 79, 81, 84, 88, 91, 96, 102, 105, 107, 112, 113, 117, 117, 126, 129, 142, 146, 148, 153, 154, 161, 175, 176, 178, 188, 191, 226, 232, 251, 258, 264, 278, 284, 308, 316, 327, 328, 336, 339, 340, 347, 349, 356, 370, 374, 376, 380, 392, 396, 399, 407, 411, 426, 436, 445, 445, 447, 456, 464, 511, 530]}, "(ζ, ζ, 0)": {"ζ = 0": [0, 0, 0, 81, 81, 84, 85, 85, 86, 87, 89, 93, 108, 114, 118, 118, 120, 121, 121, 143, 144, 146, 149, 152, 153, 159, 160, 181, 182, 183, 202, 224, 242, 247, 249, 270, 274, 274, 310, 310, 317, 328, 329, 329, 343, 357, 359, 363, 368, 377, 380, 389, 394, 396, 401, 413, 417, 430, 434, 435, 442, 444, 465, 467, 467, 531], "ζ = 1/3*": [53, 55, 70, 78, 79, 80, 85, 88, 91, 92, 99, 101, 102, 103, 107, 111, 116, 120, 124, 139, 144, 145, 150, 152, 152, 159, 176, 178, 185, 186, 190, 226, 237, 247, 256, 268, 272, 279, 314, 318, 325, 327, 332, 338, 343, 346, 351, 359, 370, 375, 380, 390, 392, 399, 407, 411, 412, 422, 425, 437, 440, 448, 466, 472, 495, 528], "ζ = 1/2": [67, 72, 72, 74, 76, 79, 81, 82, 88, 91, 96, 103, 107, 108, 111, 115, 116, 119, 127, 131, 139, 146, 149, 150, 153, 159, 175, 178, 183, 187, 193, 226, 234, 246, 256, 266, 275, 283, 313, 323, 329, 330, 334, 338, 341, 341, 352, 356, 371, 373, 378, 390, 397, 400, 406, 408, 417, 418, 423, 438, 441, 448, 471, 471, 501, 527]}, "(0, 0, ζ)": {"ζ = 0": [0, 0, 0, 81, 81, 84, 85, 85, 86, 87, 89, 93, 108, 114, 118, 118, 120, 121, 121, 143, 144, 146, 149, 152, 153, 159, 160, 181, 182, 183, 202, 224, 242, 247, 249, 270, 274, 274, 310, 310, 317, 328, 329, 329, 343, 357, 359, 363, 368, 377, 380, 389, 394, 396, 401, 413, 417, 430, 434, 435, 442, 444, 465, 467, 467, 531], "ζ = 3/4*": [54, 55, 77, 79, 79, 82, 83, 87, 88, 89, 95, 101, 107, 109, 113, 113, 119, 120, 137, 138, 143, 144, 144, 151, 152, 159, 166, 170, 175, 189, 210, 225, 240, 245, 260, 264, 272, 278, 316, 319, 326, 329, 332, 333, 340, 343, 355, 366, 372, 374, 383, 392, 394, 398, 400, 406, 412, 424, 434, 439, 440, 446, 447, 496, 501, 512], "ζ = 3/2": [80, 80, 82, 82, 82, 82, 88, 88, 90, 90, 98, 98, 100, 100, 107, 107, 120, 120, 138, 138, 141, 141, 146, 146, 157, 157, 164, 164, 175, 175, 220, 220, 245, 245, 256, 256, 277, 277, 323, 323, 327, 327, 332, 332, 343, 343, 352, 352, 372, 372, 377, 377, 386, 386, 403, 403, 416, 416, 433, 433, 474, 474, 486, 486, 495, 495]}}, "density_of_states": {"bin_width_cm-1": 40, "percent_of_modes": [0, 6, 20, 13, 7, 3, 8, 3, 12, 10, 9, 6, 2, 1]}, "mean_frequency_cm-1": 250, "mean_frequency_by_element_cm-1": {"Ba": 103, "Sr": 159, "Rh": 237, "O": 341}, "debye_temperature_of_the_mean_frequency_K": 480, "widest_gap_cm-1": 24, "branch_groups": [{"branches": 38, "range_cm-1": [0, 284], "kinetic_energy_percent": {"Ba": 47, "O": 27, "Sr": 15, "Rh": 10}}, {"branches": 28, "range_cm-1": [308, 531], "kinetic_energy_percent": {"O": 91}}], "zero_point_energy_meV_per_atom": 46.5, "vibrational_free_energy_meV_per_atom": {"50 K": 46, "100 K": 43, "200 K": 29, "298 K": 6, "600 K": -105, "1000 K": -310}, "vibrational_entropy_J_per_K_mol_atoms": {"50 K": 2.5, "100 K": 8.1, "200 K": 18.6, "298 K": 26.7, "600 K": 42.8, "1000 K": 55.2}, "isochoric_heat_capacity_J_per_K_mol_atoms": {"50 K": 5.2, "100 K": 11.4, "200 K": 18.6, "298 K": 21.6, "600 K": 24.0, "1000 K": 24.6}, "isochoric_specific_heat_at_298_K_J_per_g_K": 0.34, "mean_on_site_force_constant_N_per_m": {"Ba": 97, "Sr": 157, "Rh": 445, "O": 119}, "rms_displacement_along_one_axis_at_298_K_Å": {"Ba": 0.083, "Sr": 0.079, "Rh": 0.062, "O": 0.089}, "rms_displacement_along_one_axis_at_0_K_Å": {"Ba": 0.036, "Sr": 0.038, "Rh": 0.031, "O": 0.06}, "rms_displacement_by_axis_at_298_K_Å": {"Ba": {"c": 0.084, "perpendicular to c": 0.083}, "Sr": {"c": 0.068, "perpendicular to c": 0.084}, "Rh": {"c": 0.06, "perpendicular to c": 0.064}, "O": {"c": 0.084, "perpendicular to c": 0.092}}}, "structure": {"cell": {"a": 10.25, "c": 12.113}, "sites": [["Ba", "18e", 0.3651, 0, 0.25], ["Sr", "6a", 0, 0, 0.25], ["Rh", "6b", 0, 0, 0], ["O", "36f", 0.02, 0.172, 0.4002]], "relaxed_in": "r²SCAN", "starting_structure": "a guess, made by putting other elements into another crystal's structure, and relaxing or resizing it with learned potentials"}, "ground_state": {"method": "r²SCAN", "program": "dft", "energy_above_hull_meV_per_atom": 0, "magnetic_order": "ferromagnetic", "kind_of_order_is_decided_in_this_method": false}, "notes_on_the_results": {"notes": ["The zone's boundary is listed only where a wave doubles the cell. The softest mode there has 67% of its kinetic energy on Ba and 15% on Sr, and moves the atoms mostly perpendicular to c. Ba moves furthest.", "It's calculated as a metal, without LO–TO splitting, so if the real crystal has a gap, the top of each band of modes may be too low.", "The forces are those of its calculated ferromagnetic order at 0 K.", "The remaining notes are on the crystal's structure and ground state.", "The magnetic order is undecided, since the lowest states are too close to rank with confidence.", "A distortion to a lower symmetry strains the crystal by up to 0.6% and shifts atoms by up to 0.04 Å, which is averaged out in the structure that is given.", "Without a U, the gap in r²SCAN of a compound with moments on an open d shell can be several times too narrow.", "The ground state leaves out spin–orbit coupling, which is strong on Rh, and can change or remove the moments, and with them the order and any gap."]}, "run_times": {"this_property": ["r²SCAN single point, 161 runs (spin-polarised): from 34 s (22 atoms, 128 k-points) to 2.8 min (44 atoms, 4×4×4 k-mesh) on 16 vCPUs (AMD EPYC), summing to 5.1 h.", "phonopy, phonon spectrum and thermal properties from given force constants (22 atoms): 3 s on 4 vCPUs (AMD EPYC).", "phonopy, phonon density of states from given force constants (22 atoms): 2 s on 4 vCPUs (AMD EPYC).", "phonopy, phonon dispersion from given force constants (22 atoms): 2 s on 4 vCPUs (AMD EPYC).", "Together these used 81 vCPU-hours."]}}